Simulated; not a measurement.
{"formula": "Ca3Pd7Bi4", "space_group": "C2/m", "property": "Bader charges", "method": {"name": "r²SCAN, with Bader's analysis of the density", "program": "our DFT code", "known_error": "In our tests on over 100 crystals, our DFT code's and VASP's mean charges of an element differed by 0.01 e in the median, and by about 0.3 e at most, in perchlorates, where our DFT code's match a calculation with all the electrons."}, "notes": ["Sites are numbered by element in the order of the structure's list, and are given only where an element's atoms differ by 0.05 e or more.", "A Bader charge is not an oxidation state: in a salt it's usually smaller, and in an alloy it also counts how the atoms share the space.", "Our own script averages the atoms' charges, and gives any maximum of the density on a bond between two like atoms of a non-metal or metalloid to those atoms.", "Electrons between the atoms, as in an electride, count as an atom's unless the density has a maximum there.", "The values leave out spin–orbit coupling."], "values": {"mean_charges_e": {"Ca": 1.43, "Pd": -0.6, "Bi": -0.02}, "charges_of_unlike_sites_e": {"Pd1": -0.51, "Pd2": -0.59, "Pd3": -0.74, "Pd4": -0.51}, "mean_basin_volumes_Å3": {"Ca": 14.3, "Pd": 21.9, "Bi": 27.2}}, "structure": {"cell": {"a": 16.001, "b": 4.552, "c": 10.206, "beta": 124.82}, "sites": [["Ca", "2a", 0, 0, 0], ["Ca", "4i", 0.3312, 0, 0.3298], ["Pd", "2c", 0, 0, 0.5], ["Pd", "4i", 0.1124, 0, 0.8328], ["Pd", "4i", 0.3203, 0, 0.7154], ["Pd", "4i", 0.4919, 0, 0.6888], ["Bi", "4i", 0.1294, 0, 0.3961], ["Bi", "4i", 0.3277, 0, 0.9842]], "relaxed_in": "r²SCAN", "starting_structure": "a guess, made by putting other elements into another crystal's structure, and relaxing or resizing it with learned potentials"}, "ground_state": {"method": "r²SCAN", "program": "our DFT code", "energy_above_hull_meV_per_atom": 6, "magnetic_order": "none"}, "run_times": {"this_property": ["Our DFT code, r²SCAN single point with Bader charges (14 atoms, 288 k-points): 21 s on 16 vCPUs (AMD EPYC)."]}}